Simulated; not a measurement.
{"subject": "A substitution in water: the Si–O bond of Si(OSiH₃)₃–OH, attacked in water by OH⁻ with N(CH₃)₄⁺, with 3 further water molecules", "context": "The cluster is a free molecule that stands for one site of SiO₂, with no lattice to hold it. The etchant is met in concentrated TMAH. Clusters and etchants are crossed systematically, so this needn't be a workable etch, and one step's rate isn't a film's etch rate.", "cluster_smiles": "[SiH3]O[Si:1](O[SiH3])(O[SiH3])[OH:2]", "etchant_smiles": "[OH-:3].C[N+](C)(C)C", "numbered_atoms": "1 is the centre, 2 leaves it, and 3 or an atom like it attacks. Protons on N, O, S and halogens are free to move, so the names are of the starting forms.", "total_charge": 0, "method": {"search": "A learned potential (OrbMol-v2), with a correction for the solvent that we fitted to DFT, searched at random for the complexes, intermediates and saddles, with protons passing directly or by way of the other molecules. It kept only paths on which the named etchant breaks the named bond, though a water may bind the centre too, and which leave the cluster's other bonds whole. So an attack by another of the molecules, on another bond or on a capping group may be faster. Most of that search ran on a quicker network that we taught to copy the potential, which then refined the lowest. All structures are closed shells, so no path by way of radicals, or of the solid's own electrons and holes, was searched.", "structures_and_vibrations": "B3LYP-D4 in PySCF, in a C-PCM continuum of water with SMD's radii (but at least 2 Å for metals), then converged the lowest candidates, followed each saddle downhill to both its ends by relaxations in short steps, and gave the vibrations, by differences of its forces. Its basis is def2-SVP on H to F, and def2-TZVP on heavier atoms without the main groups' f functions, with diffuse functions on N, chalcogens and halogens. Every structure, vibration and energy here is from DFT or beyond. ", "energies": "Final energies are single points by PySCF, in the def2-TZVPD basis with density fitting, in SMD's continuum of water at 25 °C, with SMD18's radii for Br and I and at least 2 Å for each metal. Elements past Kr have def2's scalar-relativistic core potentials, and there is no other relativity, no spin–orbit coupling and no counterpoise correction. The second continuum is C-PCM, with 1.2 times the van der Waals radii (1.32 Å for H, and at least 2.4 Å for metals) and no surface tensions. The values in a vacuum are on the same structures. There most ions with two or more negative charges don't bind their last electrons, which only the basis holds in.", "charges_and_bond_orders": "Charges, Wiberg's bond orders (both in intrinsic atomic orbitals) and frontier levels are ωB97M-V's in SMD. Atoms are numbered by their lines in that point's own structure, and angles are in degrees.", "free_energies": "A free energy adds to each method's energy the zero-point and thermal terms of a rigid rotor and harmonic oscillator, with Grimme's free-rotor entropy for soft modes, at 1 mol/L. Each state is the lowest arrangement that was found for it, with no symmetry number or entropy of conformers, so values are for one bond. Changes of conformer and of hydrogen bonds, the moves of protons away from an intermediate's centre or within the reactants' and products' complexes, and a metal's uptake of water are all taken to be fast.", "barriers_and_rates": "The barrier is the largest rise in free energy along the path, from the separate reactants, their complex, or any intermediate that is reached before that rise's top. B3LYP-D4, with estimated thermal terms, judges which minima off the path are so reached. But where such a minimum seemed deep enough to raise the barrier, and its way in lay within about 30 kJ/mol of that top, ωB97M-V at 25 °C settles it for all methods. Every method's barrier is along the path that is lowest by ωB97M-V, which needn't be its own lowest. Rates are Eyring's, with no tunnelling or recrossing. The continuum is that of pure water at 25 °C at every temperature, which is a rough stand-in for a hot or concentrated bath, and its own entropy is counted in the energy. Bringing molecules together costs a gas's entropy here, so a barrier from the separate reactants probably grows too fast with temperature, by roughly 15 kJ/mol in 100 K, and these rates give no reliable activation energy."}, "known_errors": "These calculations missed their check against measurements, in every method. On 31 measured rates of molecules in water, ωB97M-V's barriers are 13 kJ/mol (17%) off on average, which is over a hundredfold in rate. It orders 49 of 53 clearly different pairs of molecules' rates rightly, but its differences are about as far off as the measured ones are large. Against 19 etch rates of Si, Ge and their compounds, each taken as one site's barrier, it's 27 kJ/mol (30%) off, and orders only 16 of 21 clear pairs rightly, so it doesn't predict selectivities. Its 22 activation energies are 30 kJ/mol (51%) too low on average. No molecule tested an oxidation, fluoride's attack on Si, or any bond of Si or Ge but Si–O, and nothing tested HfO₂, ZrO₂, a low-k film or any III–V compound but AlN. For Si–O bonds, ωB97M-V's barriers are 13 kJ/mol (19%) too high on average for four methylsiloxanes with H₃O⁺ and OH⁻, but 30 (30%) too low against six etch rates of silica. Water's own path also runs in such a bath, so a barrier above water's doesn't mean that this etchant slows the step. In our own tests, three new searches in place of the one, with an earlier and less thorough way of following them up, moved 102 barriers by 4 kJ/mol (6%) on average, 13 of them by over 10, and by at most 26. Converging and vibrating the structures again in a triple-zeta basis on every atom moved 21 smaller cases' barriers by 1.2 kJ/mol (1.4%) on average, and by at most 4. The forces leave out the grid's response. Adding it, on a finer grid, moved 34 structures' free energies by 0.3 kJ/mol on average (0.4% of a typical barrier), and by at most 3.", "separate_reactants": {"about": "The zero of every level is the cluster alone at 1 mol/L, and the etchant together with its waters at 1 mol/L, each in the continuum. That leaves out the coming together of C₄H₁₂N⁺ and OH⁻ from a dilute bath, whose free energy is +6 kJ/mol by ωB97M-V at 1 mol/L, from three waters round each.", "cluster": {"centre": "Si2", "centre's_charge": 1.96, "centre's_neighbours": [{"atoms": "Si2–O1", "group": "OH, which leaves", "length_ang": 1.63, "bond_order": 0.76, "charge": -0.91, "hydrogen_bonds_accepted": 0}, {"atoms": "Si2–O3", "group": "O(Si)", "length_ang": 1.622, "bond_order": 0.72, "charge": -1.02, "hydrogen_bonds_accepted": 0, "angle_from_the_leaving_atom": 111}, {"atoms": "Si2–O5", "group": "O(Si)", "length_ang": 1.616, "bond_order": 0.73, "charge": -1.02, "hydrogen_bonds_accepted": 0, "angle_from_the_leaving_atom": 106}, {"atoms": "Si2–O7", "group": "O(Si)", "length_ang": 1.622, "bond_order": 0.72, "charge": -1.02, "hydrogen_bonds_accepted": 0, "angle_from_the_leaving_atom": 111}], "highest_filled_eV": -11.045, "lowest_empty_eV": 0.694}, "etchant_with_its_waters": {"molecules": "C₄H₁₂N⁺ + OH⁻ + 3 H₂O", "highest_filled_eV": -9.823}}, "mechanism": "associative: the centre takes a new group, and the bond breaks afterwards", "lowest_path_found": [{"point": "the reactants' complex", "molecules": "Si₄H₉O₄⁻ + C₄H₁₂N⁺ + 4 H₂O", "free_energy_at_25_C_kJ_per_mol": {"ωB97M-V": -25.5, "PBE0-D3(BJ)": -26.3, "r²SCAN-D4": -26.0, "LC-ωPBE-D3(BJ)": -24.7, "ωB97M-V in C-PCM": -30.3}, "energy_without_thermal_terms_by_ωB97M-V_kJ_per_mol": -94.7, "centre": "Si3", "centre's_charge": 1.88, "centre's_neighbours": [{"atoms": "Si3–O8", "group": "O, which leaves", "length_ang": 1.581, "bond_order": 0.95, "charge": -1.03, "hydrogen_bonds_accepted": 3}, {"atoms": "Si3–O2", "group": "O(Si)", "length_ang": 1.642, "bond_order": 0.69, "charge": -1.02, "hydrogen_bonds_accepted": 0, "angle_from_the_leaving_atom": 111}, {"atoms": "Si3–O4", "group": "O(Si)", "length_ang": 1.644, "bond_order": 0.69, "charge": -1.02, "hydrogen_bonds_accepted": 0, "angle_from_the_leaving_atom": 114}, {"atoms": "Si3–O6", "group": "O(Si)", "length_ang": 1.644, "bond_order": 0.68, "charge": -1.02, "hydrogen_bonds_accepted": 0, "angle_from_the_leaving_atom": 112}]}, {"point": "saddle 1", "what": "Between the two ends of its descents, Si3–O17 forms and H27 moves from O17 to O8.", "unstable_mode_per_cm": "187i", "that_mode_mostly_changes": ["Si3–O17"], "free_energy_at_25_C_kJ_per_mol": {"ωB97M-V": 39.0, "PBE0-D3(BJ)": 44.6, "r²SCAN-D4": 39.8, "LC-ωPBE-D3(BJ)": 43.2, "ωB97M-V in C-PCM": 36.9}, "energy_without_thermal_terms_by_ωB97M-V_kJ_per_mol": -43.4, "centre": "Si3", "centre's_charge": 1.88, "centre's_neighbours": [{"atoms": "Si3–O8", "group": "OH, which leaves", "length_ang": 1.649, "bond_order": 0.75, "charge": -0.91, "hydrogen_bonds_accepted": 0}, {"atoms": "Si3–O2", "group": "O(Si)", "length_ang": 1.634, "bond_order": 0.71, "charge": -1.0, "hydrogen_bonds_accepted": 0, "angle_from_the_leaving_atom": 118}, {"atoms": "Si3–O4", "group": "O(Si)", "length_ang": 1.632, "bond_order": 0.7, "charge": -1.01, "hydrogen_bonds_accepted": 0, "angle_from_the_leaving_atom": 119}, {"atoms": "Si3–O6", "group": "O(Si)", "length_ang": 1.667, "bond_order": 0.65, "charge": -1.02, "hydrogen_bonds_accepted": 0, "angle_from_the_leaving_atom": 99}, {"atoms": "Si3–O17", "group": "OH", "length_ang": 2.4, "bond_order": 0.2, "charge": -0.89, "hydrogen_bonds_accepted": 2, "angle_from_the_leaving_atom": 79}]}, {"point": "intermediate 1", "what": "an adduct", "molecules": "Si₄H₁₁O₅⁻ + C₄H₁₂N⁺ + 3 H₂O", "free_energy_at_25_C_kJ_per_mol": {"ωB97M-V": -12.0, "PBE0-D3(BJ)": -3.4, "r²SCAN-D4": -7.6, "LC-ωPBE-D3(BJ)": -7.2, "ωB97M-V in C-PCM": -18.2}, "energy_without_thermal_terms_by_ωB97M-V_kJ_per_mol": -103.3, "centre": "Si3", "centre's_charge": 1.84, "centre's_neighbours": [{"atoms": "Si3–O8", "group": "OH, which leaves", "length_ang": 1.696, "bond_order": 0.67, "charge": -0.87, "hydrogen_bonds_accepted": 1}, {"atoms": "Si3–O2", "group": "O(Si)", "length_ang": 1.746, "bond_order": 0.55, "charge": -1.02, "hydrogen_bonds_accepted": 0, "angle_from_the_leaving_atom": 89}, {"atoms": "Si3–O4", "group": "O(Si)", "length_ang": 1.791, "bond_order": 0.52, "charge": -1.01, "hydrogen_bonds_accepted": 1, "angle_from_the_leaving_atom": 90}, {"atoms": "Si3–O6", "group": "O(Si)", "length_ang": 1.681, "bond_order": 0.65, "charge": -1.0, "hydrogen_bonds_accepted": 0, "angle_from_the_leaving_atom": 118}, {"atoms": "Si3–O15", "group": "OH", "length_ang": 1.696, "bond_order": 0.66, "charge": -0.87, "hydrogen_bonds_accepted": 1, "angle_from_the_leaving_atom": 121}], "imaginary_modes_counted_as_real_per_cm": ["17i"]}, {"point": "saddle 2", "what": "Between the two ends of its descents, Si3–O8 breaks and H42 moves from O15 to O8.", "unstable_mode_per_cm": "186i", "that_mode_mostly_changes": ["Si3–O8"], "free_energy_at_25_C_kJ_per_mol": {"ωB97M-V": 37.1, "PBE0-D3(BJ)": 42.8, "r²SCAN-D4": 38.0, "LC-ωPBE-D3(BJ)": 41.5, "ωB97M-V in C-PCM": 35.3}, "energy_without_thermal_terms_by_ωB97M-V_kJ_per_mol": -45.0, "centre": "Si3", "centre's_charge": 1.88, "centre's_neighbours": [{"atoms": "Si3–O8", "group": "OH, which leaves", "length_ang": 2.408, "bond_order": 0.19, "charge": -0.89, "hydrogen_bonds_accepted": 2}, {"atoms": "Si3–O2", "group": "O(Si)", "length_ang": 1.635, "bond_order": 0.71, "charge": -1.0, "hydrogen_bonds_accepted": 0, "angle_from_the_leaving_atom": 83}, {"atoms": "Si3–O4", "group": "O(Si)", "length_ang": 1.67, "bond_order": 0.64, "charge": -1.03, "hydrogen_bonds_accepted": 0, "angle_from_the_leaving_atom": 176}, {"atoms": "Si3–O6", "group": "O(Si)", "length_ang": 1.631, "bond_order": 0.7, "charge": -1.01, "hydrogen_bonds_accepted": 0, "angle_from_the_leaving_atom": 79}, {"atoms": "Si3–O15", "group": "OH", "length_ang": 1.648, "bond_order": 0.75, "charge": -0.91, "hydrogen_bonds_accepted": 0, "angle_from_the_leaving_atom": 79}]}, {"point": "the products' complex", "molecules": "Si₄H₉O₄⁻ + C₄H₁₂N⁺ + 4 H₂O", "free_energy_at_25_C_kJ_per_mol": {"ωB97M-V": -26.4, "PBE0-D3(BJ)": -26.0, "r²SCAN-D4": -26.5, "LC-ωPBE-D3(BJ)": -24.9, "ωB97M-V in C-PCM": -31.0}, "energy_without_thermal_terms_by_ωB97M-V_kJ_per_mol": -97.7, "centre": "Si3", "centre's_charge": 1.87, "centre's_neighbours": [{"atoms": "Si3–O8", "group": "OH₂, which leaves", "length_ang": 3.762, "bond_order": 0, "charge": -0.81, "hydrogen_bonds_accepted": 1}, {"atoms": "Si3–O2", "group": "O(Si)", "length_ang": 1.642, "bond_order": 0.69, "charge": -1.01, "hydrogen_bonds_accepted": 0}, {"atoms": "Si3–O4", "group": "O(Si)", "length_ang": 1.649, "bond_order": 0.69, "charge": -1.02, "hydrogen_bonds_accepted": 0}, {"atoms": "Si3–O6", "group": "O(Si)", "length_ang": 1.646, "bond_order": 0.68, "charge": -1.02, "hydrogen_bonds_accepted": 0}, {"atoms": "Si3–O15", "group": "O", "length_ang": 1.579, "bond_order": 0.95, "charge": -1.03, "hydrogen_bonds_accepted": 3}]}], "barrier": {"at_25_C_kJ_per_mol": {"ωB97M-V": 64.5, "PBE0-D3(BJ)": 70.9, "r²SCAN-D4": 65.7, "LC-ωPBE-D3(BJ)": 67.9, "ωB97M-V in C-PCM": 67.2}, "range_over_the_methods_kJ_per_mol": 6.4, "that_range_as_percent_of_ωB97M-V's_barrier": 10, "by_ωB97M-V_it_runs": "from the reactants' complex to saddle 1", "its_parts_by_ωB97M-V_kJ_per_mol": {"energy_in_a_vacuum": 80.2, "the_continuum": -28.9, "zero_point_energy": 2.0, "thermal_enthalpy": -6.7, "minus_T_times_entropy": 18.0}, "the_same_rise_by_the_structures'_B3LYP-D4_kJ_per_mol": 83.3}, "rates": [{"celsius": 25, "barrier_by_ωB97M-V_kJ_per_mol": 64.5, "log10_of_the_rate_per_second_with_1_mol_per_L_of_etchant_with_its_parts_together": {"ωB97M-V": 1.5, "PBE0-D3(BJ)": 0.4, "r²SCAN-D4": 1.3, "LC-ωPBE-D3(BJ)": 0.9, "ωB97M-V in C-PCM": 1.0}}, {"celsius": 80, "barrier_by_ωB97M-V_kJ_per_mol": 66.7, "log10_of_the_rate_per_second_with_1_mol_per_L_of_etchant_with_its_parts_together": {"ωB97M-V": 3.0, "PBE0-D3(BJ)": 2.1, "r²SCAN-D4": 2.8, "LC-ωPBE-D3(BJ)": 2.5, "ωB97M-V in C-PCM": 2.6}}], "other_saddles_or_held_points": {"about": "These are the structures' own B3LYP-D4 energies, with no thermal terms, above the reactants' complex. None is on the paths above.", "list": [{"between": ["intermediate 1", "an adduct"], "is_a_saddle": true, "energy_kJ_per_mol": 94.4, "changing_bonds_ang": ["O–H 1.04", "O–H 1.16", "O–H 1.49", "O–H 1.28"]}]}, "starts_in_the_search": 8295, "series": ["Si–OH, with OH or OSiH₃ on the centre, in which what changes is the number of OSiH₃ groups on the centre", "Si(OSiH₃)₃–OH with each etchant"], "structures_ang": {"the separate cluster": ["O -2.136 1.673 -0.412", "Si -0.853 0.694 -0.181", "O -0.679 -0.334 -1.424", "Si -0.400 -1.881 -1.924", "O -1.164 -0.119 1.180", "Si -0.639 -0.753 2.608", "O 0.509 1.562 -0.025", "Si 2.131 1.660 -0.311", "H -2.162 2.243 -1.194", "H -0.120 -2.741 -0.749", "H 0.766 -1.879 -2.837", "H -1.598 -2.378 -2.639", "H -0.802 -2.225 2.562", "H 0.788 -0.408 2.813", "H -1.459 -0.191 3.706", "H 2.403 2.894 -1.083", "H 2.575 0.473 -1.080", "H 2.839 1.712 0.989"], "the reactants' complex": ["Si 1.989 -2.182 -1.730", "O 1.508 -1.257 -0.463", "Si 0.750 -1.230 0.993", "O 1.278 -2.565 1.795", "Si 1.275 -3.421 3.195", "O -0.852 -1.457 0.704", "Si -2.084 -2.531 0.572", "O 1.017 0.129 1.756", "O -0.950 1.730 2.504", "C 0.228 1.581 -2.144", "N -1.237 1.273 -2.227", "C -1.424 -0.165 -2.606", "C -1.874 2.149 -3.262", "C -1.877 1.524 -0.894", "O 2.124 0.097 4.180", "O 2.507 2.023 0.670", "O 0.397 3.818 1.174", "H 0.888 -3.077 -2.166", "H 3.162 -3.006 -1.348", "H 2.360 -1.280 -2.844", "H 1.017 -4.846 2.877", "H 2.597 -3.303 3.857", "H 0.219 -2.925 4.112", "H -1.953 -3.592 1.602", "H -2.078 -3.158 -0.773", "H -3.360 -1.803 0.766", "H -0.887 1.798 3.468", "H -0.229 1.082 2.242", "H 0.347 2.632 -1.860", "H 0.680 0.927 -1.391", "H 0.677 1.394 -3.127", "H -0.956 -0.787 -1.836", "H -0.947 -0.336 -3.578", "H -2.499 -0.375 -2.662", "H -1.729 3.196 -2.969", "H -2.943 1.911 -3.310", "H -1.395 1.952 -4.228", "H -1.407 0.868 -0.155", "H -1.724 2.575 -0.628", "H -2.947 1.298 -0.976", "H 3.005 -0.290 4.074", "H 1.731 0.088 3.262", "H 1.185 3.283 0.929", "H 2.604 1.818 -0.271", "H -0.155 3.174 1.672", "H 1.966 1.265 1.045"], "saddle 1": ["Si -0.237 2.516 1.767", "O -1.057 1.317 1.001", "Si -1.492 -0.254 1.117", "O -0.320 -1.319 0.721", "Si -0.012 -2.778 0.044", "O -2.488 -0.389 -0.213", "Si -3.639 0.405 -1.054", "O -2.580 -0.677 2.281", "O -0.167 -2.634 4.009", "C 1.711 1.308 -3.774", "N 0.868 0.997 -2.574", "C 1.755 0.617 -1.427", "C 0.057 2.202 -2.203", "C -0.054 -0.141 -2.893", "O 2.413 -3.043 3.003", "O 2.373 -0.333 2.353", "O -0.114 -0.200 3.082", "H -0.679 2.678 3.173", "H -0.555 3.765 1.030", "H 1.225 2.304 1.715", "H -0.306 -3.865 1.009", "H -0.841 -2.981 -1.171", "H 1.419 -2.817 -0.332", "H -3.737 -0.203 -2.404", "H -4.959 0.290 -0.380", "H -3.309 1.845 -1.198", "H -2.147 -0.697 3.150", "H -0.846 -3.094 3.495", "H 2.288 0.413 -4.034", "H 1.048 1.590 -4.600", "H 2.383 2.137 -3.522", "H 1.126 0.375 -0.565", "H 2.410 1.466 -1.197", "H 2.347 -0.257 -1.720", "H -0.585 2.464 -3.051", "H 0.744 3.025 -1.972", "H -0.549 1.953 -1.326", "H -0.678 0.145 -3.748", "H -0.681 -0.335 -2.016", "H 0.550 -1.023 -3.136", "H 2.515 -2.110 2.705", "H 1.503 -3.043 3.378", "H 2.379 -0.155 1.402", "H 1.397 -0.228 2.634", "H -0.174 -1.676 3.659", "H -0.306 0.439 3.783"], "intermediate 1": ["Si -2.829 1.542 1.096", "O -1.550 0.887 1.852", "Si 0.140 0.620 1.505", "O 1.883 0.402 1.151", "Si 2.838 -0.914 1.296", "O -0.052 -1.049 1.572", "Si -1.352 -1.965 1.989", "O 0.530 1.435 2.941", "O -0.375 3.988 3.238", "C 0.039 -2.864 -1.511", "N -0.181 -1.824 -2.567", "C 1.056 -0.990 -2.708", "C -0.486 -2.493 -3.873", "C -1.333 -0.950 -2.173", "O -0.030 1.460 0.042", "O 3.007 2.946 0.828", "O 0.425 4.218 0.565", "H -4.028 1.340 1.953", "H -2.674 3.006 0.874", "H -3.109 0.913 -0.223", "H 2.766 -1.529 2.649", "H 2.543 -1.967 0.292", "H 4.242 -0.470 1.077", "H -0.905 -3.380 1.916", "H -2.492 -1.799 1.055", "H -1.809 -1.695 3.375", "H 1.485 1.485 3.088", "H -1.339 3.986 3.339", "H -0.876 -3.459 -1.410", "H 0.878 -3.499 -1.817", "H 0.273 -2.354 -0.571", "H 0.877 -0.229 -3.477", "H 1.885 -1.644 -3.001", "H 1.267 -0.516 -1.743", "H 0.363 -3.132 -4.144", "H -1.394 -3.096 -3.751", "H -0.640 -1.719 -4.634", "H -2.223 -1.579 -2.053", "H -1.492 -0.206 -2.963", "H -1.085 -0.452 -1.231", "H 0.765 1.403 -0.506", "H 0.116 4.274 1.497", "H -0.119 3.032 3.195", "H 2.673 2.027 0.934", "H 2.190 3.483 0.749", "H 0.130 3.325 0.288"], "saddle 2": ["Si 2.775 0.058 -1.288", "O 1.230 0.587 -1.472", "Si 0.159 1.690 -0.918", "O -1.132 1.381 -1.931", "Si -1.363 0.891 -3.475", "O -0.497 1.343 0.535", "Si -1.841 1.507 1.458", "O 1.963 2.278 0.565", "O 0.720 2.380 4.171", "C -0.143 -2.139 0.899", "N -0.899 -2.738 -0.249", "C -1.307 -4.137 0.101", "C -0.025 -2.760 -1.467", "C -2.120 -1.916 -0.530", "O 0.398 3.274 -1.307", "O 1.012 4.193 2.059", "O 2.112 0.605 2.542", "H 3.760 1.154 -1.442", "H 2.999 -0.925 -2.377", "H 2.972 -0.629 0.007", "H -2.773 1.169 -3.841", "H -1.109 -0.564 -3.621", "H -0.466 1.622 -4.409", "H -1.741 0.555 2.586", "H -1.942 2.892 1.977", "H -3.061 1.202 0.669", "H 2.820 2.535 0.196", "H 0.740 3.109 3.510", "H 0.139 -1.115 0.634", "H 0.750 -2.748 1.083", "H -0.795 -2.136 1.780", "H -1.855 -4.562 -0.749", "H -1.948 -4.100 0.990", "H -0.403 -4.723 0.305", "H -0.590 -3.210 -2.292", "H 0.869 -3.354 -1.243", "H 0.249 -1.729 -1.711", "H -1.803 -0.905 -0.805", "H -2.739 -1.892 0.374", "H -2.669 -2.379 -1.358", "H 1.179 1.653 3.690", "H 1.115 3.643 -0.764", "H 0.164 4.436 1.660", "H 1.390 3.464 1.456", "H 1.625 -0.186 2.270", "H 2.080 1.228 1.733"], "the products' complex": ["Si -2.492 -1.935 -1.668", "O -0.976 -1.368 -1.390", "Si 0.444 -1.664 -0.621", "O 0.960 -3.150 -1.117", "Si 0.840 -4.741 -0.719", "O 0.056 -1.830 0.970", "Si 0.600 -1.857 2.519", "O 2.942 0.647 0.984", "O 1.123 1.610 -2.381", "C -2.238 0.805 1.534", "N -1.713 2.027 0.844", "C -2.058 1.965 -0.614", "C -0.223 2.091 0.998", "C -2.333 3.248 1.453", "O 1.514 -0.537 -0.901", "O 2.972 2.907 -0.697", "O 3.806 -1.065 -2.168", "H -3.252 -0.884 -2.382", "H -3.170 -2.250 -0.386", "H -2.437 -3.161 -2.501", "H -0.564 -5.203 -0.854", "H 1.285 -4.957 0.680", "H 1.706 -5.511 -1.641", "H 0.504 -0.506 3.119", "H -0.252 -2.794 3.290", "H 2.009 -2.318 2.571", "H 3.783 0.169 1.027", "H 1.492 1.402 -3.252", "H -3.325 0.767 1.394", "H -1.990 0.873 2.599", "H -1.764 -0.077 1.091", "H -1.670 2.867 -1.102", "H -3.149 1.913 -0.711", "H -1.592 1.071 -1.041", "H 0.017 2.112 2.068", "H 0.140 2.999 0.504", "H 0.215 1.206 0.526", "H -1.946 4.132 0.933", "H -2.063 3.282 2.515", "H -3.421 3.181 1.337", "H 1.223 0.765 -1.850", "H 2.397 0.150 0.305", "H 2.339 2.548 -1.358", "H 3.050 2.173 -0.047", "H 4.265 -0.213 -2.163", "H 2.945 -0.886 -1.698"]}, "run_times": ["search by a learned potential (OrbMol-v2) plus a model of solvation (46 atoms): 1,609 s on 32 vCPUs (AMD EPYC).", "convergence of saddles, with the descents to their ends, by B3LYP-D4 in C-PCM water, in PySCF, 4 runs (46 atoms): 1,410 to 2,532 s each on 16 vCPUs (AMD EPYC).", "relaxation of the lowest candidates by B3LYP-D4 in C-PCM water, in PySCF, 3 runs (46 atoms): 1,347 to 1,778 s each on 16 vCPUs (AMD EPYC).", "vibrations by B3LYP-D4 in C-PCM water, in PySCF, 10 runs (46 atoms): 1,572 to 2,782 s each on 32 vCPUs (AMD EPYC, Intel Xeon).", "def2-TZVPD single points in PySCF, in four functionals in SMD water, and in ωB97M-V also in C-PCM and a vacuum, 6 runs (46 atoms): 1,188 to 1,631 s each on 16 vCPUs (AMD EPYC, Intel Xeon).", "search by a learned potential (OrbMol-v2) plus a model of solvation, 2 runs (18 to 28 atoms): 213 to 2,044 s each on 16 vCPUs (AMD EPYC).", "relaxation of the lowest candidates by B3LYP-D4 in C-PCM water, in PySCF, 2 runs (18 to 28 atoms): 395 to 419 s each on 8 vCPUs (AMD EPYC).", "vibrations by B3LYP-D4 in C-PCM water, in PySCF, 2 runs (18 to 28 atoms): 315 to 659 s each on 16 vCPUs (AMD EPYC).", "search by a learned potential (OrbMol-v2) plus a model of solvation (3 atoms): 10 s on 4 vCPUs (AMD EPYC).", "relaxation of the lowest candidates by B3LYP-D4 in C-PCM water, in PySCF (3 atoms): 17 s on 4 vCPUs (AMD EPYC).", "vibrations by B3LYP-D4 in C-PCM water, in PySCF (3 atoms): 7 s on 4 vCPUs (AMD EPYC).", "def2-TZVPD single points in PySCF, in four functionals in SMD water, and in ωB97M-V also in C-PCM and a vacuum, 3 runs (3 to 28 atoms): 18 to 758 s each on 4 vCPUs (AMD EPYC)."]}